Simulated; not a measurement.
{"formula": "Sr6MgRu2O12", "space_group": "C2/m", "property": "Bader charges", "method": {"name": "r²SCAN, with Bader's analysis of the density", "program": "our DFT code", "known_error": "In our tests on over 100 crystals, our DFT code's and VASP's mean charges of an element differed by 0.01 e in the median, and by about 0.3 e at most, in perchlorates, where our DFT code's match a calculation with all the electrons."}, "notes": ["Sites are numbered by element in the order of the structure's list, and are given only where an element's atoms differ by 0.05 e or more.", "A Bader charge is not an oxidation state: in a salt it's usually smaller, and in an alloy it also counts how the atoms share the space.", "Our own script averages the atoms' charges, and gives any maximum of the density on a bond between two like atoms of a non-metal or metalloid to those atoms.", "The remaining notes are on the crystal's structure and ground state.", "r²SCAN can choose the wrong magnetic order, or give one to a crystal that really has none."], "caution": "The crystal's structure or ground state is in some doubt; see the notes after the results.", "values": {"mean_charges_e": {"Sr": 1.6, "Mg": 1.75, "Ru": 2.09, "O": -1.29}, "charges_of_unlike_sites_e": {"O1": -1.18, "O2": -1.53, "O3": -1.3, "O4": -1.28, "O5": -1.23}, "mean_basin_volumes_Å3": {"Sr": 16.5, "Mg": 4.3, "Ru": 9.4, "O": 13.9}}, "structure": {"cell": {"a": 16.541, "b": 5.516, "c": 6.903, "beta": 113.54}, "sites": [["Sr", "4i", 0.1128, 0, 0.7081], ["Sr", "4i", 0.2084, 0, 0.2913], ["Sr", "4i", 0.4512, 0, 0.7107], ["Mg", "2a", 0, 0, 0], ["Ru", "4i", 0.334, 0, 0.001], ["O", "4e", 0.25, 0.25, 0], ["O", "4i", 0.057, 0, 0.3317], ["O", "4i", 0.281, 0, 0.6839], ["O", "4i", 0.3853, 0, 0.315], ["O", "8j", 0.086, 0.2585, -0.0002]], "relaxed_in": "r²SCAN", "starting_structure": "a guess, made by putting other elements into another crystal's structure, and relaxing or resizing it with learned potentials"}, "ground_state": {"method": "r²SCAN", "program": "our DFT code", "energy_above_hull_meV_per_atom": 0, "magnetic_order": "antiferromagnetic"}, "notes_on_the_results": {"notes": ["The remaining notes are on the crystal's structure and ground state.", "Without a U, the gap in r²SCAN of a compound with moments on an open d shell can be several times too narrow.", "The ground state leaves out spin–orbit coupling, which is strong on Ru, and can change or remove the moments, and with them the order and any gap."]}, "run_times": {"this_property": ["Our DFT code, r²SCAN single point with Bader charges (21 atoms, 144 k-points, spin-polarised): 49 s on 16 vCPUs (AMD EPYC)."]}}